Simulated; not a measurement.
{"material": "amorphous Si₆₅Al₂₇Y₈ oxide", "family": "silicate, aluminate and oxynitride glasses", "design": {"Al": 27, "Mg": 0, "Sr": 0, "La": 0, "Y": 8, "Sc": 0, "Ta": 0, "Ti": 0, "nitrogen": 0}, "nominal_atomic_percent": {"Si": 23.01, "Al": 9.56, "Y": 2.83, "O": 64.6}, "method": "One small cell of this glass, which a learned potential quenched from the melt. r²SCAN in the DFT code relaxed the atoms without spin, in a cell whose volume the potential had set, and HSE06 was run on the result. A gap lies between a cell's highest filled and lowest empty levels at Γ, so tail and defect states count. The formation energy is from the elements' crystals and O₂ and N₂ molecules, with no correction. The quench is many orders of magnitude faster than any real melt's, and the glass has no hydrogen or pores, so a deposited film may be denser or lighter. This composition may crystallise or unmix when it is really melted.", "check_against_measurements": "None of these values has been checked against measurements.", "atoms_in_the_cell": {"Al": 8, "O": 53, "Si": 19, "Y": 2}, "shows_crystalline_order": false, "formation_energy_ev_per_atom": -3.019, "r2scan_gap_ev": 4.899, "hse06_gap_ev": 6.014, "relaxation": {"converged": true, "steps": 8, "energy_change_ev": -0.076, "largest_force_left_ev_per_angstrom": 0.03}, "structure_from_the_learned_potential": {"cubic_cell_side_angstrom": 10.539, "positions_angstrom": {"Al": [[7.102, 1.898, 10.498], [7.069, 4.813, 3.515], [4.402, 0.478, 0.828], [1.73, 10.253, 0.946], [7.331, 10.132, 4.099], [6.602, 8.766, 1.931], [2.662, 10.031, 6.438], [4.223, 8.012, 0.52]], "O": [[3.811, 2.246, 8.582], [7.096, 3.617, 9.917], [1.359, 2.549, 9.463], [3.205, 0.268, 2.183], [2.792, 6.398, 8.219], [7.905, 0.429, 9.985], [2.454, 8.365, 1.074], [0.588, 7.618, 8.698], [2.546, 0.324, 4.892], [1.973, 0.495, 7.741], [4.693, 4.634, 8.27], [10.068, 2.352, 3.293], [6.223, 6.171, 4.129], [7.86, 7.53, 1.8], [0.349, 9.87, 10.231], [3.05, 3.848, 0.458], [5.088, 7.42, 2.082], [0.813, 1.243, 1.344], [8.9, 5.366, 0.496], [0.531, 9.495, 2.201], [6.54, 9.41, 8.318], [8.441, 2.509, 1.041], [6.788, 4.535, 1.752], [2.928, 0.518, 10.295], [8.762, 4.604, 3.869], [1.969, 8.462, 6.028], [5.474, 1.818, 0.55], [6.329, 3.46, 4.207], [0.042, 6.993, 1.567], [0.6, 5.385, 7.255], [2.174, 2.429, 3.251], [0.498, 3.95, 5.101], [4.318, 9.718, 6.945], [5.252, 7.226, 7.697], [8.701, 10.335, 5.16], [7.864, 1.027, 7.474], [0.658, 3.762, 1.344], [9.226, 9.476, 8.214], [9.067, 7.938, 10.201], [2.627, 3.712, 6.726], [6.684, 1.046, 5.084], [8.899, 2.527, 5.616], [4.142, 8.719, 9.414], [7.622, 10.254, 2.381], [5.326, 9.528, 0.936], [4.025, 7.64, 4.576], [6.249, 8.795, 3.817], [4.552, 1.622, 3.883], [1.063, 5.208, 9.794], [1.663, 7.46, 3.526], [5.051, 2.734, 6.354], [4.593, 6.349, 10.219], [2.334, 5.857, 5.352]], "Si": [[5.332, 7.403, 3.715], [10.176, 8.742, 9.312], [8.193, 1.129, 5.911], [2.458, 7.419, 4.934], [2.441, 1.402, 8.964], [1.236, 6.169, 8.522], [9.075, 6.938, 0.944], [1.538, 3.832, 10.501], [4.337, 6.25, 8.586], [1.501, 4.71, 6.08], [4.03, 3.356, 7.426], [9.648, 3.425, 4.472], [1.171, 8.012, 2.125], [7.988, 4.075, 0.724], [5.578, 2.298, 4.892], [3.055, 1.098, 3.614], [7.858, 10.287, 8.481], [5.017, 8.844, 8.076], [0.846, 2.504, 2.338]], "Y": [[9.393, 0.303, 1.28], [5.046, 4.192, 0.239]]}}, "structure_relaxed_by_dft": {"cubic_cell_side_angstrom": 10.539, "positions_angstrom": {"Al": [[7.11, 1.919, 10.498], [7.077, 4.824, 3.537], [4.411, 0.469, 0.827], [1.733, 10.256, 0.942], [7.326, 10.103, 4.105], [6.591, 8.738, 1.954], [2.657, 10.025, 6.435], [4.21, 8.006, 0.514]], "O": [[3.817, 2.239, 8.561], [7.093, 3.634, 9.929], [1.372, 2.548, 9.465], [3.195, 0.251, 2.178], [2.793, 6.398, 8.203], [7.905, 0.456, 9.959], [2.437, 8.361, 1.065], [0.598, 7.629, 8.728], [2.548, 0.318, 4.885], [1.969, 0.484, 7.744], [4.69, 4.629, 8.26], [10.088, 2.383, 3.301], [6.193, 6.151, 4.156], [7.832, 7.481, 1.814], [0.368, 9.899, 10.199], [3.068, 3.836, 0.449], [5.059, 7.402, 2.1], [0.808, 1.251, 1.344], [8.912, 5.381, 0.474], [0.526, 9.491, 2.183], [6.524, 9.419, 8.337], [8.451, 2.529, 1.039], [6.808, 4.564, 1.761], [2.936, 0.525, 10.292], [8.771, 4.625, 3.88], [1.962, 8.45, 6.052], [5.478, 1.819, 0.539], [6.35, 3.431, 4.177], [0.034, 6.974, 1.615], [0.584, 5.415, 7.257], [2.188, 2.422, 3.24], [0.493, 3.946, 5.129], [4.322, 9.721, 6.931], [5.238, 7.237, 7.681], [8.712, 10.332, 5.142], [7.875, 1.006, 7.455], [0.684, 3.77, 1.345], [9.218, 9.455, 8.217], [9.09, 8.009, 10.279], [2.6, 3.73, 6.753], [6.677, 1.03, 5.091], [8.876, 2.528, 5.596], [4.131, 8.737, 9.416], [7.641, 10.215, 2.384], [5.336, 9.512, 0.941], [4.024, 7.652, 4.621], [6.239, 8.768, 3.813], [4.568, 1.606, 3.837], [1.082, 5.213, 9.803], [1.688, 7.496, 3.53], [5.005, 2.737, 6.307], [4.595, 6.343, 10.194], [2.328, 5.852, 5.332]], "Si": [[5.304, 7.38, 3.733], [10.18, 8.754, 9.319], [8.196, 1.12, 5.889], [2.455, 7.42, 4.951], [2.447, 1.401, 8.952], [1.235, 6.176, 8.522], [9.083, 6.941, 0.97], [1.554, 3.829, 10.498], [4.338, 6.239, 8.563], [1.49, 4.732, 6.099], [4.017, 3.361, 7.415], [9.649, 3.44, 4.481], [1.17, 8.008, 2.132], [7.991, 4.096, 0.726], [5.576, 2.285, 4.869], [3.056, 1.084, 3.61], [7.855, 10.277, 8.471], [5.002, 8.846, 8.071], [0.855, 2.512, 2.341]], "Y": [[9.408, 0.276, 1.252], [5.049, 4.206, 0.254]]}}, "run_times": ["a learned potential's quench at 7 K/ps in LAMMPS, 4 melts to a run, 4 runs (401 atoms): 4,812 to 4,901 s each on 4 vCPUs (AMD EPYC).", "a learned potential's quench of 6 small cells in LAMMPS (79 atoms): 186 s on 4 vCPUs (AMD EPYC).", "r²SCAN relaxation, 6 runs (79 to 82 atoms): 25 to 59 s each on 16 vCPUs (AMD EPYC, Intel Xeon).", "r²SCAN single point, 6 runs (79 to 82 atoms): 7 to 17 s each on 16 vCPUs (AMD EPYC, Intel Xeon).", "HSE06 single point, 6 runs (79 to 82 atoms): 21 to 32 s each on 16 vCPUs (AMD EPYC, Intel Xeon)."]}